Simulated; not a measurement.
{"formula": "ZnGaCr4Se8", "space_group": "F-43m", "property": "Bader charges", "method": {"name": "r²SCAN, with Bader's analysis of the density", "program": "our DFT code", "known_error": "In our tests on over 100 crystals, our DFT code's and VASP's mean charges of an element differed by 0.01 e in the median, and by about 0.3 e at most, in perchlorates, where our DFT code's match a calculation with all the electrons."}, "notes": ["A Bader charge is not an oxidation state: in a salt it's usually smaller, and in an alloy it also counts how the atoms share the space.", "Our own script averages the atoms' charges, and gives any maximum of the density on a bond between two like atoms of a non-metal or metalloid to those atoms.", "Electrons between the atoms, as in an electride, count as an atom's unless the density has a maximum there.", "The remaining notes are on the crystal's structure and ground state.", "Without a U, r²SCAN can turn an insulating sulfide or selenide with moments into a metal, as r²SCAN did GaV₄S₈ in our tests, though most such metals had no gap in HSE06 either.", "r²SCAN can give a metal moments that are too large, or that the real one lacks, and can choose the wrong order."], "values": {"mean_charges_e": {"Zn": 0.82, "Ga": 1.01, "Cr": 1.25, "Se": -0.86}, "mean_basin_volumes_Å3": {"Zn": 15.3, "Ga": 16.2, "Cr": 10.9, "Se": 27.9}}, "structure": {"cell": {"a": 10.603}, "sites": [["Zn", "4a", 0, 0, 0], ["Ga", "4c", 0.25, 0.25, 0.25], ["Cr", "16e", 0.6268, 0.6268, 0.6268], ["Se", "16e", 0.3846, 0.3846, 0.3846], ["Se", "16e", 0.8659, 0.8659, 0.8659]], "relaxed_in": "r²SCAN", "starting_structure": "a guess, made by putting other elements into another crystal's structure, and relaxing or resizing it with learned potentials"}, "ground_state": {"method": "r²SCAN", "program": "our DFT code", "energy_above_hull_meV_per_atom": 18, "magnetic_order": "ferromagnetic"}, "run_times": {"this_property": ["Our DFT code, r²SCAN single point with Bader charges (14 atoms, 8×8×8 k-mesh, spin-polarised): 48 s on 16 vCPUs (AMD EPYC)."]}}